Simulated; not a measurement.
{"reaction": "TiCpCl3 + AlH3 → TiHCpCl2 + AlH2Cl", "what": "Exchange of ligands in the gas: Cl on Ti changes places with H on the Al of AlH3.", "abbreviations": {"Cp": "cyclopentadienyl, C5H5"}, "about": "One reaction of two uncharged molecules in the gas. The first is a precursor for atomic layer or chemical vapour deposition, a fragment of one or the product of its earlier exchanges, and the other a co-reactant, etchant, by-product or radical that it may meet. Such reactions run where doses overlap, and are only analogues of those on a surface. The reaction was listed by rule, so the same pair may react faster in another way, and its molecules may never have been made. Each is taken as a monomer, though some, such as BH3 and many of Al's, dimerise. Formulas show which atoms are joined, and no multiple bonds.", "method": {"program": "PySCF 2.15.1, in Gaussian basis sets with density fitting. Elements beyond Kr have scalar-relativistic core potentials, and lighter ones no relativity.", "search": "The learned potential OrbMol-v2 searched each molecule's shapes, conformers and spins. It sought the path from random guesses with the bonds half made, and by drawing the free molecules together, and followed each saddle down on both sides. Isomers of one complex are taken to interconvert freely.", "structures": "The lowest few forms of each molecule and the lowest path's saddles were relaxed in ωB97X-D3(BJ), in def2-TZVP with def2-SVP on C and H. So were that path's intermediates, and the reactants' complex and the deepest one where the potential binds them by over 34 kJ/mol, in one whole spin. That functional also gave the harmonic vibrations (by finite differences), the dipoles, the Mayer bond orders and the Hirshfeld charges, whose free atoms are spherical, spin-restricted Hartree–Fock ones.", "energies": "Single points on those structures in def2-TZVPD, with no counterpoise correction. ωB97M-V is the main method, and each molecule has the spin that is lowest in it. Open shells are unrestricted, and so is a singlet saddle, pair's complex or molecule with a partly filled d shell, where ωB97X-D3(BJ) finds that lower. Those states were tested for stability only in that functional, from which the others start. The d⁰ molecules of Cr, Ru and Os were tested too, unless a doubt says otherwise, but are taken as open shells only where all four functionals prefer that by 8 kJ/mol or more, since exact exchange favours it. Other singlet molecules are restricted and untested. r²SCAN has no exact exchange, and usually puts barriers too low. Spin–orbit coupling is left out, but for the levels of free O, OH and halogen atoms, which are from separate first-order PBE0 runs in our DFT code.", "CCSD(T)": "On restricted Hartree–Fock orbitals with a frozen core, in def2-TZVPP, plus MP2's change on going to def2-QZVPP. It isn't extrapolated to a complete basis. Transition metals' outer s and p shells, and the d shells of Ga to Br and In to I, are correlated in these valence bases with no counterpoise correction, which overbinds their saddles and complexes (by up to 26 kJ/mol, or 39%, in a few tests in MP2).", "thermal_terms": "Ideal gases at 1 bar, of rigid rotors with unscaled harmonic vibrations, each in one conformer. The entropy of modes under about 100 cm⁻¹ is damped by Grimme's formula. All the methods share these terms.", "rates": "Transition-state theory from the free reactants over each saddle, with Eckart's tunnelling. That is in series with their meeting, as hard spheres 5 Å across, and with the products' parting, by detailed balance with such a meeting (or for a single product, with its falling apart at kT/h). They're forward rates, in the limit of high pressure, with any complex in a steady state. An error of 10 kJ/mol changes one eightfold at 300 °C. The shared entropies' error can be tenfold too, and isn't in the spread."}, "known_errors": ["Against measurements on small molecules, ωB97M-V missed three of our five marks. Its reaction enthalpies are off by 7 kJ/mol on average (8%) in 27 cases with no transition metal, which passed, and by 20 (24%) in 14 with one, which missed. Its 16 rates of abstraction are off threefold on average, which passed. Its 12 other rates are off twentyfold, and their changes between like cases by 106%, which missed. The worst are its only two of transition metals: Ti(NMe2)4 with NH3 is ten million times too slow, for no known reason, and Fe(CO)4 with H2, which changes spin, 20,000 times too fast. Its 20 activation energies are off by 7 kJ/mol (42%), which missed. In that order CCSD(T), which lacks that Ti case, is off by 6%, 16%, elevenfold, eightfold and 21%. Four more cases have no calculated rate. Nearly all the rates are of silanes and germanes, and none is of Mo, W, Ru, Rh or Ir, nor of an exchange between centres, a silylation, an addition to an oxo or a transfer of O.", "In 47 random cases with a rate, most of them small, a separate search from other random starts gave one over ten times higher in 1 (2%), by 300,000 times, and over ten times lower in 2.", "DFT refines only the potential's lowest saddle for a stage, unless that fails. "], "molecules": {"TiCpCl3": {"spin": "singlet", "reacting_bonds": ["Ti–Cl 2.21 Å, order 1.14"], "dipole_D": 4.82, "symmetry_number": 1}, "AlH3": {"spin": "singlet", "reacting_bonds": ["Al–H 1.59 Å, order 0.95"], "charges_e": ["Al +0.49"], "dipole_D": 0.0, "symmetry_number": 6}, "TiHCpCl2": {"spin": "singlet", "reacting_bonds": ["Ti–H 1.65 Å, order 0.93"], "dipole_D": 4.17, "symmetry_number": 1}, "AlH2Cl": {"spin": "singlet", "reacting_bonds": ["Al–Cl 2.10 Å, order 1.18"], "charges_e": ["Al +0.52"], "dipole_D": 1.3, "symmetry_number": 2}}, "reaction_enthalpy_at_298_K_kJ_mol": {"ωB97M-V": -21.7, "PW6B95-D3(BJ)": -9.7, "PBE0-D3(BJ)": -9.6, "r²SCAN-D4": -3.4, "CCSD(T)": -12.7, "range": "18.3 kJ/mol, 160% of their mean size", "signs": "agree"}, "of_which_zero_point_kJ_mol": 3.9, "reaction_entropy_at_298_K_J_mol_K": 5.3, "ωB97M-V_reaction_free_energy_at_1_bar_kJ_mol": {"100 °C": -23.6, "200 °C": -24.1, "300 °C": -24.5, "400 °C": -25.0}, "paths": [{"whole_spin": "singlet", "tries": 96, "path": "The lowest found. A lower one may exist.", "stages": [{"no_barrier": "On the potential the free reactants can fall together into an intermediate with both the old and the new bonds with no barrier. ωB97X-D3(BJ) single points at 24 places on that approach, from +2 to -121 kJ/mol over those molecules in their lowest spins, show none over 4 kJ/mol, though one between two of them wouldn't show, and that functional and basis tend to bind more than ωB97M-V does."}, {"saddle_between": "an intermediate with both the old and the new bonds and the products' complex, by descents in DFT", "imaginary_mode_cm-1": "53i", "enthalpy_over_the_free_reactants_at_298_K_kJ_mol": {"ωB97M-V": -75.3, "PW6B95-D3(BJ)": -79.4, "PBE0-D3(BJ)": -78.1, "r²SCAN-D4": -74.7, "CCSD(T)": -74.3, "range": "5.1 kJ/mol, 7% of their mean size", "signs": "agree"}, "of_which_zero_point_kJ_mol": 11.1, "entropy_at_298_K_J_mol_K": -170.2, "parting": ["Ti–Cl 3.51 Å, order 0.08", "Al–H 1.76 Å, order 0.32"], "forming": ["Ti–H 1.72 Å, order 0.64", "Al–Cl 2.15 Å, order 0.98"], "other_bonds_between_the_two": ["Ti–Al 3.26 Å, order 0.22"], "charge_on_the_first_reactants_atoms_e": 0.1, "structure_Å": "Ti 0.00 0.00 0.00; C -1.55 -0.07 1.73; H -2.37 -0.79 1.72; C -1.59 1.24 1.17; H -2.42 1.68 0.62; C -0.32 1.84 1.37; H -0.01 2.82 1.01; C 0.50 0.90 2.05; H 1.55 1.04 2.31; C -0.26 -0.27 2.28; H 0.10 -1.20 2.72; Cl -0.65 -3.33 0.93; Cl 1.93 -1.02 -0.13; Cl -0.06 1.35 -1.72; Al -1.92 -2.55 -0.63; H -1.58 -3.05 -2.09; H -3.39 -2.23 -0.13; H -1.31 -0.91 -0.65"}], "lowest_complexes_found": [{"what": "the products' complex", "enthalpy_over_the_free_reactants_at_298_K_kJ_mol": {"ωB97M-V": -141.2, "PW6B95-D3(BJ)": -137.2, "PBE0-D3(BJ)": -138.5, "r²SCAN-D4": -125.9, "range": "15.3 kJ/mol, 11% of their mean size", "signs": "agree"}, "entropy_at_298_K_J_mol_K": -170.9, "parting": ["Ti–Cl 4.18 Å, order 0.00", "Al–H 3.37 Å, order 0.00"], "forming": ["Ti–H 1.64 Å, order 0.89", "Al–Cl 2.12 Å, order 1.11"], "other_bonds_between_the_two": ["Ti–Al 2.92 Å, order 0.25", "Ti–H 1.82 Å, order 0.46", "Cl–Al 2.22 Å, order 0.75"], "charge_on_the_first_reactants_atoms_e": -0.06}, {"what": "an intermediate with both the old and the new bonds", "enthalpy_over_the_free_reactants_at_298_K_kJ_mol": {"ωB97M-V": -89.1, "PW6B95-D3(BJ)": -98.4, "PBE0-D3(BJ)": -96.4, "r²SCAN-D4": -92.2, "range": "9.3 kJ/mol, 10% of their mean size", "signs": "agree"}, "entropy_at_298_K_J_mol_K": -170.1, "parting": ["Ti–Cl 2.50 Å, order 0.58", "Al–H 1.68 Å, order 0.45"], "forming": ["Ti–H 1.81 Å, order 0.49", "Al–Cl 2.22 Å, order 0.72"], "other_bonds_between_the_two": ["Ti–Al 3.00 Å, order 0.25"], "charge_on_the_first_reactants_atoms_e": 0.08}, {"what": "the reactants' complex", "enthalpy_over_the_free_reactants_at_298_K_kJ_mol": {"ωB97M-V": -49.5, "PW6B95-D3(BJ)": -53.3, "PBE0-D3(BJ)": -52.4, "r²SCAN-D4": -49.7, "range": "3.8 kJ/mol, 7% of their mean size", "signs": "agree"}, "entropy_at_298_K_J_mol_K": -150.4, "parting": ["Ti–Cl 2.30 Å, order 0.85", "Al–H 1.60 Å, order 0.93"], "forming": ["Ti–H 3.62 Å, order 0.00", "Al–Cl 2.45 Å, order 0.40"], "charge_on_the_first_reactants_atoms_e": 0.27}]}], "rates": {"°C": [100, 200, 300, 400], "log10_rate_constant_cm3_per_molecule_and_s": {"ωB97M-V": [-9.4, -9.3, -9.3, -9.6], "PW6B95-D3(BJ)": [-9.4, -9.3, -9.3, -9.5], "PBE0-D3(BJ)": [-9.4, -9.3, -9.3, -9.5], "r²SCAN-D4": [-9.5, -9.4, -9.4, -9.6], "CCSD(T)": [-9.4, -9.3, -9.3, -9.6], "range": [0.1, 0.1, 0.1, 0.1]}, "ωB97M-V_log10_chance_per_collision": [0.0, 0.0, 0.0, -0.3], "ωB97M-V_limited_at_300_°C_by": "the reactants' meeting, so this is only a ceiling, and the need to line up can make the real rate far lower", "ωB97M-V_tunnelling_factor_at_the_highest_saddle": [1.0, 1.0, 1.0, 1.0]}, "doubts": ["Some of these results are doubtful; see the notes after them."], "notes_on_the_results": {"doubts": ["Its highest saddle lies below the free reactants in electronic energy, where transition-state theory overstates the rate."]}, "run_times": ["search over shapes, conformers and spins, with the learned potential OrbMol-v2, 4 runs (4 to 14 atoms): 13 to 65 s each on 4 vCPUs (AMD EPYC, Intel Xeon).", "ωB97X-D3(BJ) relaxations and vibrations, and single points in four functionals, in PySCF, 2 runs (14 atoms): 940 to 995 s each on 8 vCPUs (AMD EPYC).", "ωB97X-D3(BJ) relaxations and vibrations, and single points in four functionals, in PySCF, 2 runs (4 atoms): 15 to 25 s each on 4 vCPUs (AMD EPYC).", "search for a reaction's path, with the learned potential OrbMol-v2 (18 atoms): 503 s on 16 vCPUs (AMD EPYC).", "ωB97X-D3(BJ) single points along a path, in PySCF (18 atoms): 536 s on 16 vCPUs (AMD EPYC).", "ωB97X-D3(BJ) saddle search and vibrations, and single points in four functionals, in PySCF (18 atoms): 2,599 s on 16 vCPUs (AMD EPYC).", "ωB97X-D3(BJ) relaxation of a complex, its vibrations, and single points in four functionals, in PySCF, 3 runs (18 atoms): 1,203 to 1,521 s each on 16 vCPUs (AMD EPYC, Intel Xeon).", "CCSD(T) in a triple-zeta basis, and MP2 in that and a quadruple-zeta one, in PySCF, 2 runs (14 to 18 atoms): 2,905 to 6,230 s each on 32 vCPUs (AMD EPYC).", "CCSD(T) in a triple-zeta basis, and MP2 in that and a quadruple-zeta one, in PySCF, 2 runs (4 atoms): 7 to 17 s each on 4 vCPUs (AMD EPYC).", "CCSD(T) in a triple-zeta basis, and MP2 in that and a quadruple-zeta one, in PySCF (14 atoms): 2,395 s on 16 vCPUs (AMD EPYC)."]}